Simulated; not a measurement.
{"material": "I4/mmm CaO₂(001) on R-3 BaSnF₆(10-10)", "family": "junctions of semiconductors and insulators", "design": {"substrate": "BaSnF6", "film": "CaO2", "fit": 1}, "method": "One abrupt interface between two stoichiometric slabs in vacuum, at 0 K, with the film strained to the substrate. Indices are on the axes of each space group's standard setting. Each crystal was relaxed beforehand in r²SCAN+rVV10 in VASP. The learned potential PET-MAD ranked its faces and endings, and with D3 chose the arrangement, and but for magnetic metals and some other magnets set the film's thinning and inner displacements and each slab's far face, which DFT holds as they are. r²SCAN+rVV10 in our DFT code (PAW, 480 eV, dipole correction) relaxed up to 6 Å on each side of the interface, and the same atoms of each slab alone, for up to three pairs of endings. The values are those of the pair with the highest work of separation less the cost of its two cuts, which is the potential's less what the bare slabs gain in DFT. Band edges are those of the unstrained bulk crystals in HSE06, plus any spin–orbit shift from r²SCAN in VASP, lined up by the atoms' potentials in each slab's middle, and followed to the interface along any field there.", "check_against_measurements": {"summary": "The valence offsets were compared with published measurements on 103 pairs, whatever face was measured, and the conduction offsets on 40, many of them derived from measured gaps. They were 0.91 and 0.93 eV off (root mean square). Half of the valence offsets were within 0.38 eV, but 19 missed by over 1 eV, and the worst by 3.9 eV. Sorted afterwards, those with a face that is said to be made neutral by a partly filled plane, or with a warning of a field, did no better than predicting no change, and those with a gap of over 6 eV were about 1.2 eV off. The work and the dipole are unchecked. About a fifth of the library was added after this comparison: most of its magnets, ordered alloys and semimetals, every crystal of over 24 atoms, and those with Pr, Nd or a noble gas.", "properties": {"valence offset": {"bar": "missed, with a mean error in a change of 0.92 eV, against a bar of 0.35 and 1.76 for predicting no change", "least_change_taken_as_resolved": "0.95 eV"}, "conduction offset": {"bar": "missed, with a mean error in a change of 0.70 eV, against a bar of 0.35 and 1.42 for predicting no change", "least_change_taken_as_resolved": "0.95 eV"}}}, "known_limit": "Our DFT code often warns that a k-mesh, which is shifted off Γ, lacks the crystal's symmetry. For 107 bulk crystals with that warning, the HSE06 gaps were within 0.1 eV of VASP's. Its effect on the slabs is untested.", "warnings": ["Nothing tests how far the two crystals would react in time, or whether this interface could be grown. Other faces, endings or oxygen contents can give very different values."], "caution": "Some of these results are doubtful; see the notes after them.", "substrate": {"formula": "BaSnF6", "space_group": "R-3", "lattice_lengths_A": [7.32, 7.32, 7.318], "face": "(10-10)", "cells_in_the_ending": 1, "outer_planes_before_relaxing": "F, F at 0.4 Å, F at 1.1 Å, BaSn at 1.5 Å (the cut goes through a plane of F₂, and leaves it partly filled, with F)", "on_the_relaxed_bare_face": "each element's outermost atom lies at a depth of 0.0 Å for F, 1.4 Å for Sn and 1.6 Å for Ba", "hse06_gap_eV": 7.75, "r2scan_rvv10_gap_without_spin_orbit_coupling_eV": 6.27, "spin_orbit_coupling_included": true, "bare_ionisation_energy_eV": 11.16, "bare_electron_affinity_eV": 3.41}, "film": {"formula": "CaO2", "space_group": "I4/mmm", "lattice_lengths_A": [3.273, 3.273, 6.634], "face": "(001)", "cells_in_the_ending": 1, "outer_planes_before_relaxing": "O, Ca at 0.8 Å, O at 1.5 Å", "on_the_relaxed_bare_face": "each element's outermost atom lies at a depth of 0.0 Å for O and 0.8 Å for Ca", "note": "The lattice lengths are the unstrained crystal's, and the bare levels the strained film's.", "hse06_gap_eV": 5.11, "r2scan_rvv10_gap_without_spin_orbit_coupling_eV": 3.51, "spin_orbit_coupling_included": false, "bare_ionisation_energy_eV": 6.47, "bare_electron_affinity_eV": 1.36}, "fit": "5 cells of CaO₂(001) on 1 of BaSnF₆(10-10), with [2-10] along [0001], in 53.6 Å² and 162 atoms; the film is strained by +0.0% and +0.0% in the plane and +0.2% along its normal", "values": {"valence_offset_eV": 4.33, "conduction_offset_eV": 1.69, "work_of_separation_J_per_m2": 0.42, "shortest_distance_across_A": 2.37, "interface_dipole_eV": -0.36, "alignment": "staggered (type II), with the lower conduction edge in BaSnF₆ and the higher valence edge in CaO₂"}, "standard_errors": {}, "definitions": {"valence_offset_eV": "The film's valence edge less the substrate's.", "conduction_offset_eV": "The film's conduction edge less the substrate's.", "work_of_separation_J_per_m2": "The energy to part the interface into two relaxed slabs, with the film still strained.", "shortest_distance_across_A": "The shortest distance between an atom of the substrate and one of the film.", "interface_dipole_eV": "How far joining raises the film's levels against the substrate's, from where a common vacuum level puts them."}, "search": ["the learned potential PET-MAD, with D3's dispersion, relaxed 32 placings, and has a work of separation of 0.47 J/m² for this one", "BaSnF₆ ends, before relaxing and in one cell of its face, in F, F at 0.4 Å, F at 1.1 Å, BaSn at 1.5 Å (the cut goes through a plane of F₂, and leaves it partly filled, with F)", "CaO₂ ends, before relaxing and in one cell of its face, in O, Ca at 0.8 Å, O at 1.5 Å"], "other_endings": [], "bonding": "shortest distance across 2.37 Å (Ca–F, the film's atom first); contacts within 1.17 times their covalent radii and 0.7 Å of both atoms' shortest: Ca–F 3.7 per nm² at 2.37–2.42 Å, O–Ba 1.9 per nm² at 2.74 Å", "structure": {"cell_A": [[7.318, 0.0, 0.0], [0.0, 7.32, 0.0], [0.0, 0.0, 53.76]], "symbols": "F F F Ba Sn F F F F F F Ba Sn F F F F F F Ba Sn F F F F F F Ba Sn F F F F F F Ba Sn F F F F F F Ba Sn F F F F F F Ba Sn F F F F F F Ba Sn F F F F F F Ba Sn F F F O Ca O O Ca O O Ca O O Ca O O Ca O O Ca O O Ca O O Ca O O Ca O O Ca O O Ca O O Ca O O Ca O O Ca O O Ca O O Ca O O Ca O O Ca O O Ca O O Ca O O Ca O O Ca O O Ca O O Ca O O Ca O O Ca O O Ca O O Ca O O Ca O O Ca O", "substrate_atoms": 72, "positions_from_the_learned_potential_A": [[4.75, 7.03, 7.05], [0.14, 1.07, 7.4], [0.07, 5.91, 8.12], [2.41, 7.28, 8.63], [6.12, 0.06, 8.42], [4.87, 1.55, 8.9], [7.18, 3.29, 9.23], [2.46, 4.73, 9.45], [4.92, 6.19, 9.53], [7.25, 0.45, 10.03], [2.41, 2.18, 10.1], [4.91, 3.66, 10.67], [1.2, 3.68, 10.59], [0.05, 5.21, 11.08], [2.44, 6.92, 11.3], [4.85, 1.09, 11.68], [0.04, 2.61, 11.8], [2.48, 4.05, 12.06], [4.88, 5.83, 12.38], [7.3, 0.03, 12.75], [3.65, 0.0, 12.81], [2.43, 1.5, 13.18], [4.87, 3.24, 13.41], [0.01, 4.75, 13.8], [2.43, 6.23, 13.9], [4.89, 0.42, 14.29], [0.01, 2.16, 14.52], [2.44, 3.66, 14.91], [6.1, 3.66, 14.91], [4.87, 5.16, 15.29], [7.31, 6.9, 15.53], [2.45, 1.09, 15.91], [4.87, 2.57, 16.01], [0.01, 4.08, 16.4], [2.45, 5.82, 16.63], [4.88, 0.0, 17.02], [1.22, 0.0, 17.02], [7.31, 1.5, 17.41], [2.43, 3.24, 17.64], [4.89, 4.75, 18.03], [7.31, 6.23, 18.13], [2.45, 0.42, 18.51], [4.89, 2.16, 18.75], [7.32, 3.66, 19.13], [3.66, 3.66, 19.13], [2.43, 5.16, 19.52], [4.87, 6.9, 19.75], [0.01, 1.09, 20.14], [2.43, 2.57, 20.24], [4.89, 4.08, 20.63], [0.0, 5.82, 20.9], [2.44, 7.31, 21.21], [6.1, 0.01, 21.23], [4.87, 1.5, 21.64], [7.28, 3.27, 22.03], [2.41, 4.71, 22.27], [4.89, 6.25, 22.38], [7.3, 0.41, 22.76], [2.41, 2.09, 23.0], [4.86, 3.68, 23.3], [1.26, 3.63, 23.48], [0.06, 5.13, 24.0], [2.47, 6.83, 24.02], [4.86, 1.13, 24.42], [0.03, 2.59, 24.64], [2.6, 4.03, 24.84], [4.93, 5.78, 25.18], [0.06, 0.06, 25.4], [3.68, 7.28, 25.52], [2.41, 1.4, 25.91], [2.46, 6.24, 26.68], [5.06, 0.43, 26.88], [3.78, 3.27, 46.71], [3.06, 1.08, 45.89], [3.79, 3.28, 45.2], [3.04, 1.09, 43.35], [3.78, 3.28, 42.59], [3.06, 1.09, 41.85], [3.79, 3.28, 40.04], [3.06, 1.09, 39.28], [3.79, 3.28, 38.53], [3.06, 1.09, 36.71], [3.79, 3.28, 35.96], [3.06, 1.09, 35.21], [3.79, 3.28, 33.39], [3.04, 1.1, 32.57], [3.74, 3.33, 31.89], [3.09, 1.04, 30.09], [3.78, 3.29, 29.35], [2.98, 1.16, 28.6], [5.25, 0.35, 46.71], [4.52, 5.47, 45.89], [5.25, 0.35, 45.2], [4.5, 5.48, 43.35], [5.24, 0.36, 42.59], [4.52, 5.48, 41.85], [5.25, 0.35, 40.04], [4.52, 5.48, 39.28], [5.25, 0.35, 38.53], [4.52, 5.48, 36.71], [5.25, 0.35, 35.96], [4.52, 5.48, 35.21], [5.25, 0.35, 33.39], [4.48, 5.51, 32.56], [5.24, 0.4, 31.89], [4.52, 5.49, 30.06], [5.23, 0.36, 29.21], [4.54, 5.43, 28.56], [0.86, 1.81, 46.71], [0.13, 6.94, 45.89], [0.86, 1.81, 45.2], [0.11, 6.95, 43.35], [0.85, 1.82, 42.59], [0.13, 6.94, 41.85], [0.86, 1.82, 40.04], [0.13, 6.94, 39.28], [0.86, 1.82, 38.53], [0.13, 6.94, 36.71], [0.86, 1.82, 35.96], [0.13, 6.94, 35.21], [0.86, 1.82, 33.39], [0.11, 6.96, 32.69], [0.8, 1.86, 31.9], [0.14, 6.94, 29.88], [0.86, 1.84, 29.4], [0.11, 6.97, 28.38], [2.32, 6.2, 46.71], [1.59, 4.01, 45.89], [2.33, 6.21, 45.2], [1.58, 4.02, 43.35], [2.32, 6.21, 42.59], [1.59, 4.01, 41.85], [2.33, 6.21, 40.04], [1.59, 4.01, 39.28], [2.33, 6.21, 38.53], [1.59, 4.01, 36.71], [2.33, 6.21, 35.96], [1.59, 4.01, 35.21], [2.33, 6.21, 33.39], [1.57, 4.05, 32.62], [2.25, 6.26, 31.89], [1.61, 4.02, 30.05], [2.32, 6.21, 29.07], [1.54, 4.01, 28.55], [6.71, 4.74, 46.71], [5.98, 2.54, 45.89], [6.72, 4.74, 45.2], [5.97, 2.56, 43.35], [6.71, 4.75, 42.59], [5.99, 2.55, 41.85], [6.72, 4.75, 40.04], [5.99, 2.55, 39.28], [6.72, 4.75, 38.53], [5.98, 2.55, 36.71], [6.72, 4.75, 35.96], [5.99, 2.55, 35.21], [6.72, 4.75, 33.39], [5.95, 2.57, 32.64], [6.67, 4.81, 31.89], [5.98, 2.56, 30.06], [6.71, 4.74, 29.37], [6.0, 2.57, 28.56]], "relaxed_positions_A": [[4.75, 7.03, 7.05], [0.14, 1.07, 7.4], [0.07, 5.91, 8.12], [2.41, 7.28, 8.63], [6.12, 0.06, 8.42], [4.87, 1.55, 8.9], [7.18, 3.29, 9.23], [2.46, 4.73, 9.45], [4.92, 6.19, 9.53], [7.25, 0.45, 10.03], [2.41, 2.18, 10.1], [4.91, 3.66, 10.67], [1.2, 3.68, 10.59], [0.05, 5.21, 11.08], [2.44, 6.92, 11.3], [4.85, 1.09, 11.68], [0.04, 2.61, 11.8], [2.48, 4.05, 12.06], [4.88, 5.83, 12.38], [7.3, 0.03, 12.75], [3.65, 0.0, 12.81], [2.43, 1.5, 13.18], [4.87, 3.24, 13.41], [0.01, 4.75, 13.8], [2.43, 6.23, 13.9], [4.89, 0.42, 14.29], [0.01, 2.16, 14.52], [2.44, 3.66, 14.91], [6.1, 3.66, 14.91], [4.87, 5.16, 15.29], [7.31, 6.9, 15.53], [2.45, 1.09, 15.91], [4.87, 2.57, 16.01], [0.01, 4.08, 16.4], [2.45, 5.82, 16.63], [4.88, 0.0, 17.02], [1.22, 0.0, 17.02], [7.31, 1.5, 17.41], [2.43, 3.24, 17.64], [4.89, 4.75, 18.03], [7.31, 6.23, 18.13], [2.45, 0.42, 18.51], [4.89, 2.16, 18.75], [7.32, 3.66, 19.13], [3.66, 3.66, 19.13], [2.43, 5.16, 19.52], [4.87, 6.9, 19.75], [0.01, 1.09, 20.14], [2.43, 2.57, 20.24], [4.89, 4.08, 20.63], [-0.01, 5.82, 20.87], [2.43, 7.3, 21.27], [6.1, 0.01, 21.24], [4.87, 1.5, 21.62], [7.29, 3.27, 22.0], [2.39, 4.7, 22.25], [4.88, 6.24, 22.36], [7.31, 0.39, 22.76], [2.41, 2.1, 22.97], [4.87, 3.68, 23.34], [1.25, 3.63, 23.46], [0.05, 5.12, 23.98], [2.47, 6.83, 23.97], [4.84, 1.14, 24.35], [0.01, 2.56, 24.6], [2.6, 4.03, 24.81], [4.92, 5.8, 25.12], [0.06, 0.02, 25.51], [3.67, 7.3, 25.47], [2.39, 1.42, 25.82], [2.45, 6.25, 26.61], [5.05, 0.47, 26.81], [3.77, 3.29, 46.62], [3.04, 1.1, 45.8], [3.77, 3.3, 45.11], [3.03, 1.11, 43.26], [3.76, 3.3, 42.49], [3.04, 1.1, 41.76], [3.77, 3.3, 39.94], [3.04, 1.1, 39.19], [3.77, 3.3, 38.44], [3.04, 1.1, 36.62], [3.77, 3.3, 35.86], [3.04, 1.1, 35.11], [3.77, 3.3, 33.29], [3.04, 1.11, 32.49], [3.76, 3.34, 31.8], [3.06, 1.06, 29.99], [3.77, 3.31, 29.29], [2.97, 1.18, 28.5], [5.23, 0.36, 46.62], [4.5, 5.49, 45.8], [5.24, 0.37, 45.11], [4.49, 5.5, 43.26], [5.23, 0.37, 42.49], [4.51, 5.5, 41.76], [5.24, 0.37, 39.94], [4.51, 5.5, 39.19], [5.24, 0.37, 38.44], [4.51, 5.5, 36.62], [5.24, 0.37, 35.86], [4.51, 5.5, 35.11], [5.24, 0.37, 33.29], [4.48, 5.53, 32.49], [5.26, 0.4, 31.8], [4.49, 5.51, 29.96], [5.22, 0.39, 29.17], [4.56, 5.46, 28.47], [0.84, 1.83, 46.62], [0.11, 6.95, 45.8], [0.85, 1.83, 45.11], [0.1, 6.97, 43.26], [0.84, 1.84, 42.49], [0.12, 6.96, 41.76], [0.85, 1.84, 39.94], [0.12, 6.96, 39.19], [0.85, 1.84, 38.44], [0.11, 6.96, 36.62], [0.85, 1.84, 35.86], [0.12, 6.96, 35.11], [0.85, 1.84, 33.29], [0.11, 6.98, 32.64], [0.81, 1.87, 31.8], [0.12, 6.95, 29.74], [0.85, 1.86, 29.36], [0.12, 7.03, 28.24], [2.31, 6.22, 46.62], [1.58, 4.03, 45.8], [2.31, 6.22, 45.11], [1.56, 4.04, 43.26], [2.3, 6.23, 42.49], [1.58, 4.03, 41.76], [2.31, 6.23, 39.94], [1.58, 4.03, 39.19], [2.31, 6.23, 38.44], [1.58, 4.03, 36.62], [2.31, 6.23, 35.86], [1.58, 4.03, 35.11], [2.31, 6.23, 33.29], [1.57, 4.06, 32.54], [2.25, 6.27, 31.8], [1.6, 4.04, 29.97], [2.32, 6.22, 29.03], [1.53, 4.04, 28.47], [6.7, 4.76, 46.62], [5.97, 2.56, 45.8], [6.7, 4.76, 45.11], [5.95, 2.57, 43.26], [6.69, 4.77, 42.49], [5.97, 2.57, 41.76], [6.7, 4.76, 39.94], [5.97, 2.57, 39.19], [6.7, 4.76, 38.44], [5.97, 2.57, 36.62], [6.7, 4.76, 35.86], [5.97, 2.57, 35.11], [6.7, 4.76, 33.29], [5.95, 2.58, 32.55], [6.69, 4.83, 31.8], [5.96, 2.57, 29.99], [6.69, 4.74, 29.35], [5.99, 2.6, 28.48]], "largest_force_eV_per_A": 0.047}, "notes_on_the_results": {"warnings": ["BaSnF₆'s bare levels, and so the dipole, are those of its partly filled plane, and may be far from a real surface's. So may the line-up, where the crystals hardly bond."]}, "run_times": ["structure search with the learned potential PET-MAD and D3 (162 atoms): 405 s on 16 vCPUs (AMD EPYC).", "r²SCAN+rVV10 potentials and edges of a bulk crystal in our DFT code, 2 runs (3 to 8 atoms): 4 to 6 s each on 16 vCPUs (AMD EPYC).", "HSE06 band edges of a bulk crystal in our DFT code, 2 runs (3 to 8 atoms): 6 to 8 s each on 16 vCPUs (AMD EPYC).", "r²SCAN+rVV10 relaxation of a slab in our DFT code, 3 runs (72 to 162 atoms): 54 to 418 s each on 16 vCPUs (Intel Xeon).", "r²SCAN+rVV10 single point of a slab in our DFT code, 3 runs (72 to 162 atoms): 92 to 391 s each on 16 vCPUs (Intel Xeon)."]}